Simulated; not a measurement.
{"step": "CHCHCHCCH* → CHCHCCH* + CH*", "face": "NiSi(010)", "method": "r²SCAN+rVV10 single points in two plane-wave PAW programs, our DFT code and VASP 6.6.1 (at 600 eV, mostly on its GW or hard potentials, with real-space projectors and from a rough start in RPBE), on a saddle and the minima on its two sides, as rev-vdW-DF2 made them from a learned potential's path. They share the slab of 80 atoms, the k-mesh and the smearing. Both values are without spin, so that they can be compared. rev-vdW-DF2 found no moment at the saddle, though r²SCAN may have a lower, magnetic state. The minima needn't be the lowest states of the reactants and products, and a star marks what is adsorbed. This tests the programs, and says nothing of the functional's own error.", "bonded": {"before": "C to 1 Ni and 1 Si; C to 1 Si; C to 1 Ni; C to 2 Si", "top": "C to 1 Ni and 1 Si; C to 1 Si; C to 1 Ni; C to 2 Si", "after": "C to 1 Ni and 1 Si; C to 1 Si; C to 1 Ni; C to 1 Ni and 2 Si"}, "top_above_the_minimum_before_it_eV": {"our DFT code": 0.771, "VASP": 0.771, "difference": "0.000 eV, 0.0% of their mean size"}, "top_above_the_minimum_after_it_eV": {"our DFT code": 0.835, "VASP": 0.835, "difference": "0.000 eV, 0.0% of their mean size"}, "run_times": ["r²SCAN+rVV10 single point on a slab in our DFT code, with a search for lower electronic states, 3 runs (89 atoms): 257 to 522 s each on 16 vCPUs (Intel Xeon)."]}